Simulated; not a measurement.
{"title": "Ordered monolayers of R–SiMe₂(NMe₂) (R = octyl) on β-Si₃N₄(0001) with 6.0 OH and 6.0 NH per nm²", "method": "Plane-wave PAW DFT in VASP 6.6.1, at 0 K with no vibrations. rev-vdW-DF2 relaxed the structures, and r²SCAN+rVV10, optB88-vdW and BEEF-vdW are single points on those. The three vdW-DFs use VASP's recommended PAW datasets at 500 eV, and r²SCAN+rVV10 harder ones at 600 eV. The single points have real-space projectors, a dipole correction and on a metal a finer mesh of k-points than the relaxations. Smearing is Gaussian, of 0.15 eV on a metal and otherwise 0.03, and energies are extrapolated to none. At each density, rigid molecules with extended chains were packed from random starts, the learned potential PET-MAD-S with D3 relaxed and varied the best of those, and DFT relaxed the lowest few. The free molecule is the lowest of up to four conformers, with its chain extended.", "known_errors": "This kind of calculation missed our marks against measured monolayers, each of which was compared at its measured density, or else at the one with the lowest energy per molecule. For 33 layers the change of work function was off by 0.5 to 0.6 eV (69 to 87%, by the functional), mostly too negative, which is about as poor as guessing one value. Only 8 of those were measured from a clean face, and there rev-vdW-DF2 was off by 0.4 eV (56%). The tilts of 22 were off by 23° (109%), mostly too large. The thicknesses of 13 were off by 18%, and the densities of 18 by 19%, both mostly too small. The energies are unchecked. A second, harder search of 55 random layers found a packing over 0.1 eV lower for 3 of them, by up to 0.3 eV (16%). It moved their changes of work function, which depend strongly on the packing, by about 0.14 eV (12%) on average, and by up to 1.6 eV. Finer k-points moved 16 layers' energies by at most 0.02 eV (0.3% on average). The layer is a perfect crystal with at most three molecules in its cell, on a flat face. So small a cell can space the heads unevenly, which overstates a layer's crowding. A real layer has disordered chains, domains and pinholes, and may rebuild the face, as thiolates do on Cu, Ag and Au by binding adatoms. The search started from the stated form of the head, with acidic protons free to move, so another form may be lower. No barrier to forming the layer, or to its falling apart, was calculated. The energies leave out the entropy that a gas loses on binding, and any solvent, so they don't by themselves say which density forms. ", "face": {"name": "β-Si₃N₄(0001) with 6.0 OH and 6.0 NH per nm²", "made": "The slab was cut from the bulk crystal, with five atomic planes. Its lowest layers are held at the bulk's places, and their cut bonds are capped with H. Its top was annealed with the learned potential PET-MAD-S 1.6, and r²SCAN+rVV10 then chose among several forms. It keeps the lattice constants of r²SCAN+rVV10, and was relaxed again in each layer's own cell.", "caveat": "The crystal's own narrow channels run straight through the slab, to its held back. Its lowest empty level lies at its back.", "known_error": "The values are for the face as it was prepared, unless a doubt says otherwise."}, "molecule": {"formula": "C₁₂H₂₉NSi", "smiles": "CN(C)[Si](C)(C)CCCCCCCC", "R": "octyl"}, "equation": "O–H* + R–SiMe₂(NMe₂) → O–SiMe₂R* + HNMe₂", "notation": "* marks what is on the face, and a negative energy is downhill from the clean face and the gas. A tilt is from the face's normal, and the thickness runs from the clean face's highest atom to each molecule's highest, both other than H, and is averaged over the cell's molecules. The change of work function is that of the vacuum level over the face, against that under the slab. It leaves out band bending.", "layers": [{"molecules_per_nm²": 2.0, "area_per_molecule_Å²": 50.0, "molecules_in_the_cell": 1, "k_points": "3×3", "energy_per_area_in_rev-vdW-DF2_eV_per_nm²": -2.6, "tilt_of_each_tail_degrees": [64], "thickness_Å": 6.3, "gauche_bonds_within_the_cell's_tails": 0, "each_molecule's_bonds_to_the_face_Å": ["Si–O 1.68"], "packings_relaxed_with_the_potential": 80, "DFT's_other_packings_above_it_eV_per_molecule": [0.04, 0.06]}], "structure_of_one_layer": {"molecules_per_nm²": 2.0, "cell_Å": [[6.579, 3.798, 0.0], [-6.579, 3.798, 0.0], [0.0, 0.0, 42.0]], "atoms_Å": ["Si 1.52 2.21 2.20 held", "H 1.97 1.46 1.00 held", "Si 3.91 4.01 2.20 held", "H 4.33 4.77 1.00 held", "Si 1.15 5.18 2.20 held", "H 0.28 5.16 1.00 held", "N 2.19 3.80 2.20 held", "N -0.20 2.39 2.20 held", "H -0.66 2.73 1.36 held", "N -1.97 6.22 2.20 held", "H -2.03 5.66 1.36 held", "N -4.41 2.78 2.20 held", "H -3.89 3.00 1.36 held", "Si -1.52 5.39 3.65 held", "Si -3.91 3.59 3.65 held", "Si -1.15 2.42 3.65 held", "N -2.19 3.80 3.65 held", "N 0.20 5.20 3.65 held", "N 1.97 1.37 3.65 held", "N 4.41 4.82 3.65 held", "Si 1.51 2.21 5.11", "Si 3.91 4.00 5.12", "Si 1.15 5.19 5.11", "N 2.19 3.80 5.14", "N -0.22 2.39 5.11", "N -1.96 6.21 5.11", "N -4.39 2.79 5.11", "Si -1.50 5.38 6.59", "Si -3.91 3.60 6.57", "Si -1.15 2.40 6.59", "N -2.19 3.79 6.68", "N 0.22 5.24 6.58", "N 1.97 1.38 6.56", "N 4.41 4.79 6.59", "Si 1.54 2.21 8.04", "Si 3.92 4.02 8.08", "Si 1.15 5.15 8.06", "N 2.21 3.79 8.20", "N -0.14 2.41 7.96", "H -0.60 2.75 8.81", "N -2.01 6.22 8.03", "H -2.53 5.59 8.65", "N -4.38 2.73 8.00", "H -3.57 2.62 8.63", "O 2.06 1.34 9.35", "H -4.70 4.18 9.20", "O 4.41 4.88 9.38", "O 0.16 5.19 9.38", "H -0.62 5.77 9.19", "Si -2.30 1.32 11.04", "C -3.97 0.73 11.63", "C -2.08 3.17 11.25", "C -0.95 0.37 11.96", "C 0.28 1.19 12.40", "C 1.21 0.41 13.32", "C 2.47 1.19 13.72", "C 3.41 0.41 14.64", "C 4.79 1.05 14.79", "C 5.77 0.21 15.61", "C 7.17 0.81 15.66", "H -4.81 1.28 11.18", "H -4.11 -0.34 11.40", "H -4.03 0.85 12.73", "H -1.12 3.53 10.84", "H -2.89 3.74 10.78", "H -2.07 3.43 12.32", "H -0.63 -0.50 11.37", "H -1.44 -0.06 12.86", "H 0.84 1.53 11.51", "H -0.05 2.11 12.92", "H 1.52 -0.53 12.82", "H 0.66 0.10 14.23", "H 3.02 1.47 12.80", "H 2.18 2.14 14.20", "H 2.94 0.28 15.64", "H 3.53 -0.62 14.24", "H 5.22 1.23 13.79", "H 4.68 2.05 15.26", "H 5.38 0.07 16.63", "H 5.83 -0.81 15.17", "H 7.87 0.19 16.25", "H 7.59 0.93 14.65", "H 7.15 1.82 16.12"]}, "run_times": ["rev-vdW-DF2 relaxation of a molecule in VASP, with the learned potential PET-MAD-S choosing the steps, 4 runs (43 atoms): 405 to 724 s each on 32 vCPUs (AMD EPYC).", "single points of a molecule in VASP, in rev-vdW-DF2, optB88-vdW, BEEF-vdW (43 atoms): 552 s on 32 vCPUs (AMD EPYC).", "single points of a molecule in VASP, in r²SCAN+rVV10 (43 atoms): 571 s on 32 vCPUs (AMD EPYC).", "rev-vdW-DF2 relaxation of a molecule in VASP, with the learned potential PET-MAD-S choosing the steps (10 atoms): 458 s on 8 vCPUs (AMD EPYC).", "single points of a molecule in VASP, in rev-vdW-DF2, optB88-vdW, BEEF-vdW (10 atoms): 708 s on 8 vCPUs (AMD EPYC).", "single points of a molecule in VASP, in r²SCAN+rVV10 (10 atoms): 599 s on 8 vCPUs (AMD EPYC).", "search over packings with the learned potential PET-MAD-S and D3 (83 atoms): 668 s on 16 vCPUs (AMD EPYC).", "rev-vdW-DF2 relaxation in VASP, with the learned potential PET-MAD-S choosing the steps, 3 runs (83 atoms): 342 to 473 s each on 32 vCPUs (AMD EPYC).", "rev-vdW-DF2 relaxation in VASP, with the learned potential PET-MAD-S choosing the steps, 2 runs (50 atoms): 471 to 541 s each on 16 vCPUs (AMD EPYC, Intel Xeon).", "single points in VASP, in rev-vdW-DF2, optB88-vdW, BEEF-vdW (83 atoms): 406 s on 32 vCPUs (Intel Xeon).", "single points in VASP, in r²SCAN+rVV10, 2 runs (50 to 83 atoms): 387 to 651 s each on 32 vCPUs (AMD EPYC, Intel Xeon).", "single points in VASP, in rev-vdW-DF2, with spin (83 atoms): 361 s on 32 vCPUs (AMD EPYC).", "single points in VASP, in rev-vdW-DF2, optB88-vdW, BEEF-vdW (50 atoms): 831 s on 16 vCPUs (AMD EPYC)."]}